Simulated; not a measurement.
{"material": "amorphous La₅₃Si₃₇Al₁₀ oxynitride with 8% N", "family": "silicate, aluminate and oxynitride glasses", "design": {"Al": 10, "Mg": 0, "Sr": 0, "La": 53, "Y": 0, "Sc": 0, "Ta": 0, "Ti": 0, "nitrogen": 8}, "nominal_atomic_percent": {"La": 20.23, "Si": 14.12, "Al": 3.82, "O": 56.89, "N": 4.95}, "method": "One small cell of this glass, which a learned potential quenched from the melt. r²SCAN in the DFT code relaxed the atoms without spin, in a cell whose volume the potential had set, and HSE06 was run on the result. A gap lies between a cell's highest filled and lowest empty levels at Γ, so tail and defect states count. The formation energy is from the elements' crystals and O₂ and N₂ molecules, with no correction. The quench is many orders of magnitude faster than any real melt's, and the glass has no hydrogen or pores, so a deposited film may be denser or lighter. This composition may crystallise, unmix or lose nitrogen when it is really melted.", "check_against_measurements": "None of these values has been checked against measurements.", "atoms_in_the_cell": {"Al": 3, "La": 17, "N": 4, "O": 46, "Si": 11}, "shows_crystalline_order": false, "formation_energy_ev_per_atom": -3.269, "r2scan_gap_ev": 4.124, "hse06_gap_ev": 5.235, "relaxation": {"converged": true, "steps": 6, "energy_change_ev": -0.107, "largest_force_left_ev_per_angstrom": 0.053}, "structure_from_the_learned_potential": {"cubic_cell_side_angstrom": 10.632, "positions_angstrom": {"Al": [[3.847, 4.997, 4.73], [3.201, 3.515, 7.572], [0.998, 6.529, 0.907]], "La": [[9.157, 2.617, 2.652], [8.367, 0.647, 10.231], [9.803, 9.558, 3.047], [2.059, 9.599, 10.155], [8.05, 8.06, 6.031], [2.871, 8.977, 3.117], [4.521, 2.573, 10.61], [0.624, 6.273, 4.265], [2.02, 6.439, 8.011], [6.335, 10.483, 2.911], [8.472, 1.357, 6.234], [10.304, 3.604, 9.106], [4.34, 0.145, 6.625], [8.631, 7.128, 9.894], [4.399, 6.449, 1.051], [6.187, 4.733, 7.176], [1.427, 1.953, 4.914]], "N": [[4.214, 9.171, 1.194], [3.916, 6.483, 3.584], [1.392, 2.455, 2.456], [1.206, 9.305, 7.698]], "O": [[7.556, 2.869, 0.789], [4.68, 3.364, 8.528], [1.13, 10.522, 1.647], [3.543, 4.924, 6.497], [2.153, 7.54, 5.826], [7.088, 2.076, 3.89], [7.829, 9.718, 4.474], [10.002, 1.096, 4.301], [9.046, 10.065, 7.397], [10.409, 1.955, 0.383], [4.157, 10.301, 9.242], [2.385, 1.444, 0.008], [8.146, 4.788, 9.66], [5.01, 8.874, 4.26], [2.414, 4.207, 4.037], [8.662, 2.046, 8.559], [10.6, 6.023, 10.222], [4.645, 1.2, 4.211], [10.51, 2.843, 6.628], [6.91, 6.873, 8.114], [8.023, 5.353, 1.643], [8.864, 6.827, 3.836], [5.804, 4.786, 0.237], [2.935, 2.007, 6.745], [2.38, 7.128, 10.624], [10.141, 4.091, 4.356], [2.24, 10.146, 5.256], [5.982, 0.46, 0.337], [6.05, 1.888, 6.289], [6.363, 7.079, 2.81], [9.669, 7.671, 7.888], [1.933, 4.17, 8.595], [10.623, 8.678, 5.176], [4.282, 7.217, 8.477], [1.091, 5.15, 2.006], [8.245, 4.088, 6.294], [10.608, 5.493, 6.501], [6.115, 8.614, 9.858], [5.238, 3.886, 4.725], [0.89, 7.736, 2.262], [3.44, 4.131, 1.467], [8.448, 0.413, 1.917], [10.103, 9.458, 9.779], [6.063, 6.616, 5.427], [5.945, 9.117, 7.227], [8.427, 7.986, 1.515]], "Si": [[1.367, 8.965, 6.034], [7.958, 6.786, 2.504], [10.198, 9.197, 8.149], [9.826, 4.184, 5.96], [2.132, 3.951, 2.411], [5.697, 7.964, 8.342], [5.085, 9.792, 10.507], [5.315, 7.261, 4.144], [7.364, 4.407, 0.394], [5.707, 2.335, 4.732], [1.19, 1.469, 1.121]]}}, "structure_relaxed_by_dft": {"cubic_cell_side_angstrom": 10.632, "positions_angstrom": {"Al": [[3.865, 4.961, 4.72], [3.192, 3.497, 7.59], [0.996, 6.533, 0.894]], "La": [[9.128, 2.609, 2.666], [8.393, 0.589, 10.208], [9.821, 9.567, 3.036], [2.081, 9.582, 10.167], [8.07, 8.032, 6.026], [2.882, 9.019, 3.14], [4.569, 2.564, 10.63], [0.648, 6.274, 4.232], [2.049, 6.436, 7.974], [6.364, 10.455, 2.928], [8.479, 1.329, 6.254], [10.269, 3.608, 9.104], [4.319, 0.113, 6.645], [8.61, 7.113, 9.9], [4.332, 6.436, 1.07], [6.175, 4.734, 7.188], [1.42, 1.962, 4.925]], "N": [[4.168, 9.167, 1.149], [3.915, 6.463, 3.597], [1.343, 2.468, 2.445], [1.208, 9.277, 7.684]], "O": [[7.445, 2.908, 0.826], [4.681, 3.367, 8.542], [1.104, 10.537, 1.633], [3.569, 4.903, 6.496], [2.161, 7.566, 5.766], [7.117, 2.055, 3.945], [7.845, 9.724, 4.506], [10.002, 1.097, 4.317], [9.048, 10.048, 7.442], [10.422, 1.943, 0.325], [4.181, 10.322, 9.229], [2.421, 1.452, 0.038], [8.113, 4.765, 9.646], [4.98, 8.863, 4.287], [2.422, 4.169, 4.051], [8.648, 2.027, 8.583], [10.545, 5.984, 10.279], [4.662, 1.172, 4.201], [10.495, 2.839, 6.629], [6.89, 6.867, 8.109], [7.992, 5.438, 1.589], [8.873, 6.859, 3.796], [5.776, 4.87, 0.197], [2.935, 1.991, 6.76], [2.356, 7.084, 10.545], [10.092, 4.102, 4.358], [2.189, 10.167, 5.231], [5.997, 0.432, 0.359], [6.044, 1.864, 6.309], [6.357, 7.149, 2.817], [9.666, 7.64, 7.895], [1.918, 4.179, 8.583], [10.601, 8.662, 5.168], [4.266, 7.3, 8.428], [1.187, 5.179, 2.007], [8.285, 4.177, 6.385], [0.071, 5.478, 6.482], [6.132, 8.628, 9.848], [5.251, 3.847, 4.721], [0.93, 7.761, 2.23], [3.489, 4.064, 1.512], [8.465, 0.436, 1.927], [10.123, 9.409, 9.788], [6.067, 6.611, 5.426], [5.986, 9.139, 7.22], [8.397, 8.061, 1.51]], "Si": [[1.344, 8.963, 6.015], [7.939, 6.851, 2.485], [10.209, 9.158, 8.16], [9.847, 4.201, 5.967], [2.151, 3.926, 2.419], [5.709, 7.986, 8.325], [5.093, 9.791, 10.498], [5.308, 7.254, 4.154], [7.321, 4.442, 0.387], [5.717, 2.3, 4.75], [1.189, 1.477, 1.108]]}}, "run_times": ["a learned potential's quench at 7 K/ps in LAMMPS, 4 melts to a run, 4 runs (398 to 401 atoms): 2,534 to 4,095 s each on 4 vCPUs (AMD EPYC, Intel Xeon).", "a learned potential's quench of 6 small cells in LAMMPS (81 atoms): 174 s on 4 vCPUs (Intel Xeon).", "r²SCAN relaxation, 6 runs (79 to 81 atoms): 31 to 68 s each on 16 vCPUs (AMD EPYC).", "r²SCAN single point, 6 runs (79 to 81 atoms): 7 to 14 s each on 16 vCPUs (AMD EPYC, Intel Xeon).", "HSE06 single point, 6 runs (79 to 81 atoms): 15 to 31 s each on 16 vCPUs (AMD EPYC)."]}